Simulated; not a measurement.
{"material": "Fd-3m MgCu₂(100) on I4/mmm Ba₄Sb₂O(001)", "family": "metals on semiconductors and insulators", "design": {"substrate": "Ba4Sb2O", "film": "MgCu2", "fit": 1}, "method": "One abrupt interface between two stoichiometric slabs in vacuum, at 0 K, with the film strained to the substrate. Each crystal was relaxed beforehand in r²SCAN+rVV10 in VASP. The learned potential PET-MAD ranked its faces and endings, and with D3 chose the arrangement, and but for a ferromagnet set the film's thinning and inner displacements and each slab's far face, which DFT holds as they are. r²SCAN+rVV10 in our DFT code (PAW, 480 eV, dipole correction) relaxed up to 6 Å on each side of the interface, and the same atoms of each slab alone, for up to three pairs of endings. The values are those of the pair with the highest work of separation less what its two cuts cost in the potential. Band edges are those of the unstrained bulk crystals in HSE06, plus any spin–orbit shift from r²SCAN in VASP, lined up by the atoms' potentials in each slab's middle, and followed to the interface along any field there.", "check_against_measurements": {"summary": "The barriers were compared with published measurements on 249 pairs, whatever face was measured and with a pair's two barriers related by its measured gap, and were 0.45 eV off for electrons and 0.53 for holes (root mean square), with the largest misses on wide gaps. Their differences between two substrates under one metal beat predicting none, though for electrons only narrowly without the gaps of over 5 eV, but those between two metals on one substrate didn't: they were 0.44 eV off against 0.38, though 70% of those measured at 0.2 eV or more had the right sign. The works were compared with those of 62 pairs, mostly from liquid drops on ceramics or glass and then raised by 28% (the median by which the solid metals' calculated surface energies exceed their liquids' measured surface tensions), and were 0.76 J/m² too high on average, most of all on nitrides, SiC and diamond, and their differences were worse than predicting none (1.04 against 0.54 J/m²). The dipole is unchecked. Where two metals' barriers were calculated to differ by 0.65 eV or more, the measured difference was typically a third of that, so a ranking of metals is the calculation's, and may not hold in real contacts. The 25 electron barriers that were calculated at 0.6 eV or less, with 1.5 eV or more for holes, were 0.5 eV too low on average. About a fifth of the library was added after this comparison: most of its magnets, ordered alloys and semimetals, every crystal of over 24 atoms, and those with Pr, Nd or a noble gas. Eleven electron barriers with those metals, seven of them Cr's, were then 0.77 eV off, or 0.43 without Cr on BN, which was 2.2 eV too low. Three more were stopped unfinished.", "properties": {"electron barrier": {"bar": "missed, with an error in a change of substrate of 0.63 eV, against a bar of 0.40 and 1.31 for predicting no change", "least_change_taken_as_resolved": "0.65 eV"}, "hole barrier": {"bar": "missed, with an error in a change of substrate of 0.80 eV, against a bar of 0.40 and 1.71 for predicting no change", "least_change_taken_as_resolved": "0.8 eV"}}, "failed": {"a barrier's change between two metals on one substrate": "an error of 0.44 eV, against a bar of 0.40 and 0.38 for predicting no change", "work of separation": "an error in a change of 1.04 J/m², against a bar of 0.45 and 0.54 for predicting no change"}}, "known_limit": "Against measurements of liquid metals on crystals with a gap, this method's works of separation did worse than predicting no change. They are those of ideal, clean faces, and can be many times the measured ones, above all on diamond, SiC and nitrides. Where a line on other endings gives only their values, their warnings weren't printed. Such an ending may have a field, charge in its bands, next to no gap or rearranged atoms, as about half of those in a test of junctions did. Our DFT code often warns that a k-mesh, which is shifted off Γ, lacks the crystal's symmetry. For 107 bulk crystals with that warning, the HSE06 gaps were within 0.1 eV of VASP's. Its effect on the slabs is untested.", "warnings": ["Nothing tests whether the two crystals would react, or whether this interface could be grown. Other faces, endings or oxygen contents can give very different values."], "caution": "Some of these results are doubtful; see the notes after them.", "substrate": {"formula": "Ba4Sb2O", "space_group": "I4/mmm", "lattice_lengths_A": [5.251, 5.251, 18.231], "face": "(001)", "cells_in_the_ending": 1, "outer_planes_before_relaxing": "Ba, Sb at 0.6 Å", "hse06_gap_eV": 0.96, "spin_orbit_coupling_included": true, "bare_ionisation_energy_eV": 3.44, "bare_electron_affinity_eV": 2.49}, "film": {"formula": "MgCu2", "space_group": "Fd-3m", "lattice_lengths_A": [6.94, 6.94, 6.94], "face": "(100)", "cells_in_the_ending": 1, "outer_planes_before_relaxing": "Cu₂, Mg at 0.9 Å, Cu₂ at 1.7 Å, Mg at 2.6 Å", "bare_work_function_eV": 4.36}, "fit": "5 cells of MgCu₂(100) on 4 of Ba₄Sb₂O(001), with [031] along [010], in 110.3 Å² and 189 atoms; the film is strained by −4.3% and −4.3% in the plane and +4.3% along its normal", "values": {"electron_barrier_eV": 0.03, "hole_barrier_eV": 0.93, "work_of_separation_J_per_m2": 1.08, "shortest_distance_across_A": 2.74, "interface_dipole_eV": 1.85}, "standard_errors": {"electron_barrier_eV": 0.2, "hole_barrier_eV": 0.2}, "definitions": {"electron_barrier_eV": "The substrate's conduction edge less the Fermi level.", "hole_barrier_eV": "The Fermi level less the substrate's valence edge.", "work_of_separation_J_per_m2": "The energy to part the interface into two relaxed slabs, with the film still strained.", "shortest_distance_across_A": "The shortest distance between an atom of the substrate and one of the film.", "interface_dipole_eV": "How far joining raises the film's levels against the substrate's, from where a common vacuum level puts them.", "standard_errors": "Rough allowances for tied endings, a field in a slab or charge in r²SCAN's bands. They aren't statistical, and leave out the method's own error."}, "search": ["the learned potential PET-MAD, with D3's dispersion, relaxed 32 placings of 2 pairs of endings, and has a work of separation of 1.30 J/m² for this one", "Ba₄Sb₂O ends, before relaxing and in one cell of its face, in Ba, Sb at 0.6 Å", "MgCu₂ ends, before relaxing and in one cell of its face, in Cu₂, Mg at 0.9 Å, Cu₂ at 1.7 Å, Mg at 2.6 Å"], "other_endings": ["in the same DFT with MgCu₂ ending in Mg, Cu₂ at 0.9 Å, Mg at 1.7 Å, Cu₂ at 2.6 Å, which ranks 0.30 J/m² behind: electron barrier 0.10 eV, hole barrier 0.86 eV, dipole +1.08 eV and work of separation 0.78 J/m²"], "bonding": "shortest distance across 2.74 Å (Cu–Ba, the film's atom first); contacts within 1.17 times their covalent radii and 0.7 Å of both atoms' shortest: Cu–Ba 9.1 per nm² at 2.74–3.28 Å, Cu–Sb 7.3 per nm² at 2.76–2.88 Å, Mg–Ba 1.8 per nm² at 3.33 Å", "structure": {"cell_A": [[10.503, 0.0, 0.0], [0.0, 10.503, 0.0], [0.0, 0.0, 51.2]], "symbols": "Ba Sb Ba Ba O Sb Ba Ba Sb Ba Ba O Sb Ba Ba Sb Ba Ba O Sb Ba Ba Sb Ba Ba O Sb Ba Ba Sb Ba Ba O Sb Ba Ba Sb Ba Ba O Sb Ba Ba Sb Ba Ba O Sb Ba Ba Sb Ba Ba O Sb Ba Ba Sb Ba Ba O Sb Ba Ba Sb Ba Ba O Sb Ba Ba Sb Ba Ba O Sb Ba Ba Sb Ba Ba O Sb Ba Mg Cu Cu Mg Cu Cu Mg Cu Cu Mg Cu Cu Mg Cu Cu Mg Cu Cu Mg Cu Cu Mg Cu Cu Mg Cu Cu Mg Cu Cu Mg Cu Cu Mg Cu Cu Mg Cu Cu Mg Cu Cu Mg Cu Cu Mg Cu Cu Mg Cu Cu Mg Cu Cu Mg Cu Cu Mg Cu Cu Mg Cu Cu Mg Cu Cu Mg Cu Cu Mg Cu Cu Mg Cu Cu Mg Cu Cu Mg Cu Cu Mg Cu Cu Mg Cu Cu Mg Cu Cu Mg Cu Cu Mg Cu Cu Mg Cu Cu Mg Cu Cu Mg Cu Cu", "substrate_atoms": 84, "positions_from_the_learned_potential_A": [[5.25, 5.25, 6.65], [2.63, 2.63, 7.22], [2.62, 10.5, 9.64], [0.0, 2.63, 9.64], [0.01, 0.0, 9.29], [2.63, 2.63, 12.28], [0.0, 0.0, 12.88], [2.63, 2.63, 15.78], [5.25, 5.25, 16.38], [0.0, 2.63, 18.88], [2.63, 0.0, 18.88], [2.63, 2.63, 18.88], [0.0, 0.0, 21.39], [2.63, 2.63, 21.99], [5.25, 5.25, 24.89], [2.63, 2.63, 25.49], [2.63, 10.5, 28.04], [10.48, 2.57, 27.98], [0.02, 10.47, 28.11], [2.52, 2.64, 30.66], [0.05, 10.28, 31.0], [5.25, 0.0, 6.65], [2.63, 7.88, 7.22], [2.62, 5.25, 9.64], [0.0, 7.88, 9.64], [0.01, 5.25, 9.29], [2.63, 7.88, 12.28], [0.0, 5.25, 12.88], [2.63, 7.88, 15.78], [5.25, 10.5, 16.38], [0.0, 7.88, 18.88], [2.63, 5.25, 18.88], [2.63, 7.88, 18.88], [0.0, 5.25, 21.39], [2.63, 7.88, 21.99], [5.25, 10.5, 24.89], [2.63, 7.88, 25.49], [2.63, 5.26, 27.93], [0.01, 7.88, 27.94], [0.0, 5.24, 27.96], [2.74, 7.85, 30.66], [10.44, 5.17, 30.7], [10.5, 5.25, 6.65], [7.88, 2.63, 7.22], [7.87, 10.5, 9.64], [5.25, 2.63, 9.64], [5.26, 0.0, 9.29], [7.88, 2.63, 12.28], [5.25, 0.0, 12.88], [7.88, 2.63, 15.78], [10.5, 5.25, 16.38], [5.25, 2.63, 18.88], [7.88, 0.0, 18.88], [7.88, 2.63, 18.88], [5.25, 0.0, 21.39], [7.88, 2.63, 21.99], [10.5, 5.25, 24.89], [7.88, 2.63, 25.49], [7.88, 0.0, 28.07], [5.24, 2.61, 27.94], [5.24, 0.02, 28.1], [7.84, 2.61, 30.55], [5.2, 0.22, 31.01], [10.5, 0.0, 6.65], [7.88, 7.88, 7.22], [7.87, 5.25, 9.64], [5.25, 7.88, 9.64], [5.26, 5.25, 9.29], [7.88, 7.88, 12.28], [5.25, 5.25, 12.88], [7.88, 7.88, 15.78], [10.5, 10.5, 16.38], [5.25, 7.88, 18.88], [7.88, 5.25, 18.88], [7.88, 7.88, 18.88], [5.25, 5.25, 21.39], [7.88, 7.88, 21.99], [10.5, 10.5, 24.89], [7.88, 7.88, 25.49], [7.88, 5.25, 27.87], [5.29, 7.93, 27.99], [5.25, 5.26, 27.96], [7.93, 7.88, 30.55], [5.33, 5.32, 30.7], [6.83, 2.09, 44.55], [10.5, 10.5, 43.71], [9.46, 2.08, 43.71], [7.88, 10.49, 42.77], [5.78, 1.56, 41.91], [7.88, 2.61, 41.91], [9.98, 1.03, 41.0], [7.35, 1.04, 40.12], [8.41, 9.44, 40.12], [8.93, 3.13, 39.21], [8.93, 0.51, 38.34], [6.83, 9.96, 38.34], [6.83, 2.06, 37.46], [0.0, 10.48, 36.52], [9.44, 2.07, 36.59], [7.88, 10.49, 35.62], [5.8, 1.54, 34.6], [7.85, 2.61, 34.83], [9.99, 1.1, 34.01], [7.61, 1.12, 32.88], [8.15, 9.37, 32.89], [8.93, 8.39, 44.55], [2.1, 6.3, 43.71], [1.06, 8.38, 43.71], [9.98, 6.29, 42.77], [7.88, 7.86, 41.91], [9.98, 8.91, 41.91], [1.58, 7.34, 41.0], [9.45, 7.34, 40.12], [0.0, 5.23, 40.12], [0.53, 9.44, 39.21], [0.53, 6.81, 38.34], [8.93, 5.76, 38.34], [8.93, 8.41, 37.46], [2.07, 6.28, 36.58], [1.04, 8.4, 36.48], [9.98, 6.34, 35.76], [7.9, 7.86, 34.83], [9.96, 8.93, 34.61], [1.51, 7.37, 33.65], [9.27, 7.31, 32.82], [10.42, 5.38, 33.44], [2.63, 10.49, 44.55], [6.3, 8.4, 43.71], [5.26, 10.48, 43.71], [3.68, 8.39, 42.77], [1.57, 9.96, 41.91], [3.68, 0.51, 41.91], [5.78, 9.44, 41.0], [3.15, 9.44, 40.12], [4.2, 7.33, 40.12], [4.73, 1.03, 39.21], [4.73, 8.91, 38.34], [2.63, 7.86, 38.34], [2.63, 10.49, 37.44], [6.31, 8.4, 36.59], [5.25, 10.5, 36.51], [3.6, 8.39, 35.65], [1.55, 10.01, 34.64], [3.71, 0.46, 34.64], [5.76, 9.37, 34.01], [3.08, 9.36, 32.88], [4.19, 7.3, 32.98], [4.73, 6.29, 44.55], [8.4, 4.2, 43.71], [7.36, 6.28, 43.71], [5.78, 4.19, 42.77], [3.67, 5.76, 41.91], [5.78, 6.81, 41.91], [7.88, 5.24, 41.0], [5.25, 5.24, 40.12], [6.3, 3.13, 40.12], [6.83, 7.34, 39.21], [6.83, 4.71, 38.34], [4.73, 3.66, 38.34], [4.72, 6.3, 37.45], [8.42, 4.19, 36.57], [7.34, 6.28, 36.57], [5.78, 4.13, 35.75], [3.62, 5.83, 34.82], [5.74, 6.9, 34.83], [7.88, 5.23, 33.89], [5.33, 5.1, 33.44], [6.49, 3.17, 32.82], [0.53, 4.19, 44.55], [4.2, 2.1, 43.71], [3.16, 4.18, 43.71], [1.58, 2.09, 42.77], [9.98, 3.66, 41.91], [1.58, 4.71, 41.91], [3.68, 3.13, 41.0], [1.05, 3.14, 40.12], [2.1, 1.03, 40.12], [2.63, 5.24, 39.21], [2.63, 2.61, 38.34], [0.53, 1.56, 38.34], [0.54, 4.16, 37.45], [4.21, 2.07, 36.48], [3.18, 4.19, 36.58], [1.66, 2.08, 35.65], [10.02, 3.58, 34.83], [1.63, 4.64, 34.82], [3.74, 3.11, 33.65], [1.07, 3.18, 32.97], [2.18, 1.12, 32.88]], "relaxed_positions_A": [[5.25, 5.25, 6.65], [2.63, 2.63, 7.22], [2.62, 10.5, 9.64], [0.0, 2.63, 9.64], [0.01, 0.0, 9.29], [2.63, 2.63, 12.28], [0.0, 0.0, 12.88], [2.63, 2.63, 15.78], [5.25, 5.25, 16.38], [0.0, 2.63, 18.88], [2.63, 0.0, 18.88], [2.63, 2.63, 18.88], [0.0, 0.0, 21.39], [2.63, 2.63, 21.99], [5.25, 5.25, 24.89], [2.63, 2.63, 25.49], [2.63, 10.5, 27.99], [10.47, 2.57, 27.94], [0.01, 10.48, 27.77], [2.49, 2.6, 30.61], [0.05, 10.27, 31.02], [5.25, 0.0, 6.65], [2.63, 7.88, 7.22], [2.62, 5.25, 9.64], [0.0, 7.88, 9.64], [0.01, 5.25, 9.29], [2.63, 7.88, 12.28], [0.0, 5.25, 12.88], [2.63, 7.88, 15.78], [5.25, 10.5, 16.38], [0.0, 7.88, 18.88], [2.63, 5.25, 18.88], [2.63, 7.88, 18.88], [0.0, 5.25, 21.39], [2.63, 7.88, 21.99], [5.25, 10.5, 24.89], [2.63, 7.88, 25.49], [2.63, 5.25, 27.93], [0.01, 7.89, 27.91], [0.01, 5.24, 27.78], [2.76, 7.89, 30.61], [10.44, 5.15, 30.71], [10.5, 5.25, 6.65], [7.88, 2.63, 7.22], [7.87, 10.5, 9.64], [5.25, 2.63, 9.64], [5.26, 0.0, 9.29], [7.88, 2.63, 12.28], [5.25, 0.0, 12.88], [7.88, 2.63, 15.78], [10.5, 5.25, 16.38], [5.25, 2.63, 18.88], [7.88, 0.0, 18.88], [7.88, 2.63, 18.88], [5.25, 0.0, 21.39], [7.88, 2.63, 21.99], [10.5, 5.25, 24.89], [7.88, 2.63, 25.49], [7.88, -0.0, 28.0], [5.24, 2.61, 27.91], [5.24, 0.02, 27.76], [7.8, 2.61, 30.49], [5.21, 0.22, 31.03], [10.5, 0.0, 6.65], [7.88, 7.88, 7.22], [7.87, 5.25, 9.64], [5.25, 7.88, 9.64], [5.26, 5.25, 9.29], [7.88, 7.88, 12.28], [5.25, 5.25, 12.88], [7.88, 7.88, 15.78], [10.5, 10.5, 16.38], [5.25, 7.88, 18.88], [7.88, 5.25, 18.88], [7.88, 7.88, 18.88], [5.25, 5.25, 21.39], [7.88, 7.88, 21.99], [10.5, 10.5, 24.89], [7.88, 7.88, 25.49], [7.88, 5.25, 27.87], [5.28, 7.93, 27.94], [5.24, 5.26, 27.78], [7.96, 7.89, 30.5], [5.32, 5.34, 30.71], [6.83, 2.09, 44.66], [10.5, 10.5, 43.82], [9.46, 2.08, 43.82], [7.88, 10.49, 42.89], [5.78, 1.56, 42.02], [7.88, 2.61, 42.03], [9.98, 1.04, 41.11], [7.35, 1.04, 40.23], [8.41, 9.44, 40.23], [8.93, 3.14, 39.33], [8.93, 0.51, 38.45], [6.83, 9.97, 38.45], [6.83, 2.06, 37.52], [0.01, 10.49, 36.58], [9.45, 2.07, 36.67], [7.88, 10.49, 35.66], [5.8, 1.55, 34.66], [7.87, 2.62, 34.88], [10.0, 1.11, 34.02], [7.58, 1.12, 32.94], [8.18, 9.37, 32.95], [8.93, 8.39, 44.66], [2.1, 6.3, 43.82], [1.06, 8.38, 43.82], [9.98, 6.29, 42.89], [7.88, 7.86, 42.02], [9.98, 8.92, 42.03], [1.58, 7.34, 41.11], [9.45, 7.34, 40.23], [0.0, 5.24, 40.23], [0.53, 9.44, 39.33], [0.53, 6.81, 38.45], [8.93, 5.76, 38.45], [8.93, 8.42, 37.52], [2.07, 6.29, 36.65], [1.04, 8.41, 36.57], [9.98, 6.34, 35.79], [7.89, 7.86, 34.88], [9.96, 8.93, 34.66], [1.52, 7.36, 33.66], [9.29, 7.31, 32.89], [10.43, 5.35, 33.45], [2.63, 10.49, 44.66], [6.3, 8.4, 43.82], [5.26, 10.48, 43.82], [3.68, 8.39, 42.89], [1.57, 9.97, 42.02], [3.68, 0.51, 42.03], [5.78, 9.44, 41.11], [3.15, 9.44, 40.23], [4.2, 7.34, 40.23], [4.73, 1.04, 39.33], [4.73, 8.91, 38.45], [2.63, 7.86, 38.45], [2.63, 10.49, 37.5], [6.31, 8.41, 36.67], [5.25, 10.49, 36.58], [3.59, 8.4, 35.7], [1.56, 10.0, 34.7], [3.7, 0.48, 34.7], [5.76, 9.37, 34.02], [3.09, 9.37, 32.92], [4.19, 7.3, 33.02], [4.73, 6.29, 44.66], [8.4, 4.2, 43.82], [7.36, 6.28, 43.82], [5.78, 4.19, 42.89], [3.67, 5.76, 42.02], [5.78, 6.81, 42.03], [7.88, 5.24, 41.11], [5.25, 5.24, 40.23], [6.3, 3.14, 40.23], [6.83, 7.34, 39.33], [6.83, 4.71, 38.45], [4.73, 3.66, 38.45], [4.71, 6.31, 37.51], [8.42, 4.2, 36.64], [7.33, 6.28, 36.64], [5.78, 4.14, 35.79], [3.62, 5.83, 34.87], [5.74, 6.89, 34.9], [7.88, 5.24, 33.88], [5.32, 5.13, 33.45], [6.47, 3.17, 32.88], [0.53, 4.19, 44.66], [4.2, 2.1, 43.82], [3.16, 4.18, 43.82], [1.58, 2.09, 42.89], [9.98, 3.66, 42.02], [1.58, 4.71, 42.03], [3.68, 3.14, 41.11], [1.05, 3.14, 40.23], [2.1, 1.04, 40.23], [2.63, 5.24, 39.33], [2.63, 2.61, 38.45], [0.53, 1.56, 38.45], [0.54, 4.17, 37.51], [4.22, 2.07, 36.57], [3.18, 4.19, 36.65], [1.66, 2.08, 35.7], [10.02, 3.59, 34.89], [1.64, 4.65, 34.87], [3.74, 3.12, 33.66], [1.06, 3.18, 33.02], [2.16, 1.11, 32.92]], "largest_force_eV_per_A": 0.03}, "notes_on_the_results": {"warnings": ["The Fermi level has reached r²SCAN's own conduction band, whose carriers hold it back, so the barriers are less sure. The edges are read just behind the relaxed atoms."]}, "run_times": ["structure search with the learned potential PET-MAD and D3 (189 atoms): 281 s on 16 vCPUs (AMD EPYC).", "r²SCAN+rVV10 potentials and edges of a bulk crystal in our DFT code (7 atoms): 7 s on 16 vCPUs (AMD EPYC).", "HSE06 band edges of a bulk crystal in our DFT code (7 atoms): 7 s on 16 vCPUs (AMD EPYC).", "r²SCAN+rVV10 relaxation of a slab in our DFT code, 5 runs (84 to 189 atoms): 93 to 1,201 s each on 16 vCPUs (AMD EPYC, Intel Xeon).", "r²SCAN+rVV10 single point of a slab in our DFT code, 2 runs (189 atoms): 570 to 630 s each on 60 vCPUs (AMD EPYC).", "r²SCAN+rVV10 single point of a slab in our DFT code, 3 runs (84 to 105 atoms): 168 to 238 s each on 16 vCPUs (AMD EPYC)."]}